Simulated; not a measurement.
{"material": "I4₁/amd Zr₉S₂(001) on P6₃mc CdS(11-20)", "family": "metals on semiconductors and insulators", "design": {"substrate": "CdS", "film": "Zr9S2", "fit": 1}, "method": "One abrupt interface between two stoichiometric slabs in vacuum, at 0 K, with the film strained to the substrate. Indices are on the axes of each space group's standard setting. Each crystal was relaxed beforehand in r²SCAN+rVV10 in VASP. The learned potential PET-MAD ranked its faces and endings, and with D3 chose the arrangement, and but for magnetic metals and some other magnets set the film's thinning and inner displacements and each slab's far face, which DFT holds as they are. r²SCAN+rVV10 in our DFT code (PAW, 480 eV, dipole correction) relaxed up to 6 Å on each side of the interface, and the same atoms of each slab alone, for up to three pairs of endings. The values are those of the pair with the highest work of separation less the cost of its two cuts, which is the potential's less what the bare slabs gain in DFT. Band edges are those of the unstrained bulk crystals in HSE06, plus any spin–orbit shift from r²SCAN in VASP, lined up by the atoms' potentials in each slab's middle, and followed to the interface along any field there.", "check_against_measurements": {"summary": "The barriers were compared with published measurements on 249 pairs, whatever face was measured and with a pair's two barriers related by its measured gap, and were 0.45 eV off for electrons and 0.53 for holes (root mean square), with the largest misses on wide gaps. Their differences between two substrates under one metal beat predicting none, though for electrons only narrowly without the gaps of over 5 eV, but those between two metals on one substrate didn't: they were 0.44 eV off against 0.38, though 70% of those measured at 0.2 eV or more had the right sign. The works were compared with those of 62 pairs, mostly from liquid drops on ceramics or glass and then raised by 28% (the median by which the solid metals' calculated surface energies exceed their liquids' measured surface tensions), and were 0.76 J/m² too high on average, most of all on nitrides, SiC and diamond, and their differences were worse than predicting none (1.04 against 0.54 J/m²). The dipole is unchecked. Where two metals' barriers were calculated to differ by 0.65 eV or more, the measured difference was typically a third of that, so a ranking of metals is the calculation's, and may not hold in real contacts. The 25 electron barriers that were calculated at 0.6 eV or less, with 1.5 eV or more for holes, were 0.5 eV too low on average. About a fifth of the library was added after this comparison: most of its magnets, ordered alloys and semimetals, every crystal of over 24 atoms, and those with Pr, Nd or a noble gas. Eleven electron barriers with those metals, seven of them Cr's, were then 0.77 eV off, or 0.43 without Cr on BN, which was 2.2 eV too low. Three more were stopped unfinished.", "properties": {"electron barrier": {"bar": "missed, with an error in a change of substrate of 0.63 eV, against a bar of 0.40 and 1.31 for predicting no change", "least_change_taken_as_resolved": "0.65 eV"}, "hole barrier": {"bar": "missed, with an error in a change of substrate of 0.80 eV, against a bar of 0.40 and 1.71 for predicting no change", "least_change_taken_as_resolved": "0.8 eV"}}, "failed": {"a barrier's change between two metals on one substrate": "an error of 0.44 eV, against a bar of 0.40 and 0.38 for predicting no change", "work of separation": "an error in a change of 1.04 J/m², against a bar of 0.45 and 0.54 for predicting no change"}}, "known_limit": "Against measurements of liquid metals on crystals with a gap, this method's works of separation did worse than predicting no change. They are those of ideal, clean faces, and can be many times the measured ones, above all on diamond, SiC and nitrides.", "warnings": ["Only those faces of Zr₉S₂ that have small cells were tried, so it may have one of lower energy.", "Nothing tests how far the two crystals would react in time, or whether this interface could be grown. Other faces, endings or oxygen contents can give very different values."], "caution": "Some of these results are doubtful; see the notes after them.", "substrate": {"formula": "CdS", "space_group": "P6_3mc", "lattice_lengths_A": [4.149, 4.149, 6.761], "face": "(11-20)", "cells_in_the_ending": 1, "outer_planes_before_relaxing": "Cd₂S₂, Cd₂S₂ at 2.1 Å", "on_the_relaxed_bare_face": "each element's outermost atom lies at a depth of 0.0 Å for S and 0.6 Å for Cd", "hse06_gap_eV": 2.19, "r2scan_rvv10_gap_without_spin_orbit_coupling_eV": 1.59, "spin_orbit_coupling_included": true, "bare_ionisation_energy_eV": 6.67, "bare_electron_affinity_eV": 4.48}, "film": {"formula": "Zr9S2", "space_group": "I4_1/amd", "lattice_lengths_A": [9.785, 9.785, 19.189], "face": "(001)", "cells_in_the_ending": 1, "outer_planes_before_relaxing": "Zr₂, Zr₅ at 0.9 Å, Zr at 1.2 Å, Zr₂ at 2.0 Å", "on_the_relaxed_bare_face": "each element's outermost atom lies at a depth of 0.0 Å for Zr and 3.2 Å for S", "note": "The lattice lengths are the unstrained crystal's, and the bare levels the strained film's.", "bare_work_function_eV": 3.64}, "fit": "1 cell of Zr₉S₂(001) on 2 of CdS(11-20), with [010] along [1-101], in 97.2 Å² and 138 atoms; the film is strained by +3.9% and −2.3% in the plane and −0.4% along its normal", "values": {"electron_barrier_eV": -0.05, "hole_barrier_eV": 2.24, "work_of_separation_J_per_m2": 3.09, "shortest_distance_across_A": 2.52, "interface_dipole_eV": -0.79}, "standard_errors": {"electron_barrier_eV": 0.2, "hole_barrier_eV": 0.2, "interface_dipole_eV": 0.2}, "definitions": {"electron_barrier_eV": "The substrate's conduction edge less the Fermi level.", "hole_barrier_eV": "The Fermi level less the substrate's valence edge.", "work_of_separation_J_per_m2": "The energy to part the interface into two relaxed slabs, with the film still strained.", "shortest_distance_across_A": "The shortest distance between an atom of the substrate and one of the film.", "interface_dipole_eV": "How far joining raises the film's levels against the substrate's, from where a common vacuum level puts them.", "standard_errors": "Rough allowances for tied endings, a field in a slab, charge in r²SCAN's bands or a semimetal's gap on the k-mesh. They aren't statistical, and leave out the method's own error."}, "search": ["the learned potential PET-MAD, with D3's dispersion, relaxed 32 placings of 2 pairs of endings, and has a work of separation of 3.02 J/m² for this one", "CdS ends, before relaxing and in one cell of its face, in Cd₂S₂, Cd₂S₂ at 2.1 Å", "Zr₉S₂ ends, before relaxing and in one cell of its face, in Zr₂, Zr₅ at 0.9 Å, Zr at 1.2 Å, Zr₂ at 2.0 Å"], "other_endings": ["in the same DFT with Zr₉S₂ ending in Zr₂, Zr₂ at 0.7 Å, S₄ at 1.1 Å, Zr₂ at 1.4 Å, which ranks 1.39 J/m² behind: electron barrier 0.03 eV, hole barrier 2.17 eV, dipole −0.91 eV and work of separation 1.72 J/m², with a bare work function of 3.59 eV for Zr₉S₂ and Zr–S nearest across (its joined cell's furthest atom, of S, moved 1.97 Å; less sure, for charge in r²SCAN's own bands, a rearranged joined cell and the start of a reaction or of mixing)"], "bonding": "shortest distance across 2.52 Å (Zr–S, the film's atom first); contacts within 1.17 times their covalent radii and 0.7 Å of both atoms' shortest: Zr–S 17.5 per nm² at 2.52–2.84 Å, Zr–Cd 19.6 per nm² at 2.87–3.31 Å", "structure": {"cell_A": [[6.761, 7.187, 0.0], [-6.761, 7.187, 0.0], [0.0, 0.0, 44.8]], "symbols": "Cd Cd S S Cd Cd S S Cd Cd S S Cd Cd S S Cd Cd S S Cd Cd S S Cd Cd S S Cd Cd S S Cd Cd S S Cd Cd S S Cd Cd S S Cd Cd S S Cd Cd S S Cd Cd S S Cd Cd S S Cd Cd S S Cd Cd S S Cd Cd S S Zr Zr Zr Zr S S S S Zr Zr Zr Zr Zr Zr Zr Zr Zr Zr Zr Zr Zr Zr Zr Zr Zr Zr S S S S Zr Zr Zr Zr Zr Zr Zr Zr Zr Zr Zr Zr Zr Zr Zr Zr Zr Zr S S S S Zr Zr Zr Zr Zr Zr Zr Zr Zr Zr Zr Zr Zr Zr", "substrate_atoms": 72, "positions_from_the_learned_potential_A": [[-0.33, 4.38, 7.72], [-3.71, 9.99, 7.72], [4.12, 4.92, 7.1], [0.74, 2.27, 7.1], [-0.01, 1.17, 9.22], [3.37, 6.02, 9.22], [-2.57, 8.43, 9.32], [0.81, 5.95, 9.32], [-0.02, 4.77, 11.41], [-3.4, 9.6, 11.41], [4.19, 4.81, 11.34], [0.81, 2.37, 11.34], [0.0, 1.2, 13.44], [3.38, 5.99, 13.44], [-2.54, 8.38, 13.44], [0.84, 5.99, 13.44], [0.0, 4.79, 15.51], [-3.38, 9.58, 15.51], [4.22, 4.79, 15.51], [0.84, 2.4, 15.51], [0.0, 1.2, 17.59], [3.38, 5.99, 17.59], [-2.54, 8.38, 17.59], [0.84, 5.99, 17.59], [0.07, 4.78, 19.68], [-3.6, 9.69, 19.45], [4.26, 4.81, 19.61], [0.69, 2.34, 19.82], [0.09, 1.49, 22.2], [3.35, 6.4, 21.3], [-2.42, 8.48, 21.32], [0.96, 5.9, 21.91], [1.72, 6.56, 24.41], [-1.94, 10.04, 23.14], [5.04, 5.48, 23.11], [2.35, 3.28, 24.42], [-0.33, 11.57, 7.72], [3.05, 9.99, 7.72], [-2.64, 4.92, 7.1], [0.74, 9.46, 7.1], [-0.01, 8.35, 9.22], [-3.39, 6.02, 9.22], [4.19, 8.43, 9.32], [0.81, 13.13, 9.32], [-0.02, 11.95, 11.41], [3.36, 9.6, 11.41], [-2.57, 4.81, 11.34], [0.81, 9.56, 11.34], [0.0, 8.38, 13.44], [-3.38, 5.99, 13.44], [4.22, 8.38, 13.44], [0.84, 13.18, 13.44], [0.0, 11.98, 15.51], [3.38, 9.58, 15.51], [-2.54, 4.79, 15.51], [0.84, 9.58, 15.51], [0.0, 8.38, 17.59], [-3.38, 5.99, 17.59], [4.22, 8.38, 17.59], [0.84, 13.18, 17.59], [0.04, 11.95, 19.65], [3.54, 9.68, 19.61], [-2.46, 4.87, 19.78], [1.0, 9.6, 19.53], [0.11, 8.15, 21.33], [-3.04, 4.88, 22.25], [4.03, 8.77, 22.11], [-5.6, 6.02, 21.49], [-4.05, 7.55, 22.99], [-0.85, 3.8, 24.37], [-1.34, 7.29, 24.48], [0.78, 10.12, 23.06], [2.92, 9.82, 37.7], [4.87, 7.86, 37.7], [1.87, 6.67, 37.45], [-0.82, 3.82, 37.45], [-3.11, 5.24, 37.48], [0.46, 8.88, 37.61], [4.15, 5.25, 37.49], [0.58, 1.6, 37.59], [2.23, 3.49, 36.86], [-1.19, 6.99, 36.86], [-4.18, 7.46, 36.28], [-1.53, 10.22, 36.28], [1.54, 11.45, 35.81], [-0.48, 13.43, 35.82], [3.9, 8.84, 35.02], [0.96, 8.46, 34.99], [3.49, 5.72, 34.94], [0.08, 2.04, 34.99], [-2.44, 4.77, 34.94], [0.53, 5.24, 34.97], [-3.82, 9.88, 33.99], [-1.89, 7.81, 34.0], [-5.09, 6.51, 33.6], [-0.62, 11.17, 33.6], [2.43, 10.44, 32.87], [5.38, 7.23, 32.87], [0.83, 1.64, 32.53], [3.9, 4.94, 32.52], [0.21, 8.84, 32.53], [-2.86, 5.55, 32.52], [2.4, 7.27, 32.18], [-1.35, 3.22, 32.19], [1.67, 4.0, 31.48], [-0.62, 6.48, 31.48], [-3.83, 7.77, 31.11], [-1.89, 9.9, 31.11], [0.52, 12.44, 30.32], [1.0, 9.35, 30.14], [-3.33, 4.73, 30.14], [0.05, 1.14, 30.14], [4.38, 5.76, 30.14], [3.91, 8.84, 29.96], [1.5, 6.31, 29.19], [-0.46, 4.17, 29.2], [-4.01, 10.07, 28.85], [-1.72, 7.6, 28.86], [-4.67, 6.89, 28.07], [-1.03, 10.78, 28.14], [3.6, 5.26, 27.77], [0.53, 1.9, 27.72], [-2.59, 5.21, 27.72], [0.53, 8.56, 27.75], [1.94, 10.9, 27.29], [5.86, 6.76, 27.31], [2.85, 7.71, 26.78], [-1.82, 2.75, 26.86], [1.46, 4.2, 26.59], [-0.46, 6.28, 26.61], [-2.89, 8.85, 25.89], [0.98, 1.26, 25.26], [-3.22, 5.73, 25.28], [-0.01, 9.32, 25.37], [4.35, 4.68, 25.42], [0.72, 12.6, 23.95], [2.9, 9.96, 24.37], [4.98, 7.7, 24.41]], "relaxed_positions_A": [[-0.33, 4.38, 7.72], [-3.71, 9.99, 7.72], [4.12, 4.92, 7.1], [0.74, 2.27, 7.1], [-0.01, 1.17, 9.22], [3.37, 6.02, 9.22], [-2.57, 8.43, 9.32], [0.81, 5.95, 9.32], [-0.02, 4.77, 11.41], [-3.4, 9.6, 11.41], [4.19, 4.81, 11.34], [0.81, 2.37, 11.34], [0.0, 1.2, 13.44], [3.38, 5.99, 13.44], [-2.54, 8.38, 13.44], [0.84, 5.99, 13.44], [0.0, 4.79, 15.51], [-3.38, 9.58, 15.51], [4.22, 4.79, 15.51], [0.84, 2.4, 15.51], [0.0, 1.2, 17.59], [3.38, 5.99, 17.59], [-2.54, 8.38, 17.59], [0.84, 5.99, 17.59], [0.06, 4.78, 19.7], [-3.61, 9.66, 19.5], [4.24, 4.78, 19.59], [0.67, 2.34, 19.82], [0.07, 1.46, 22.24], [3.33, 6.38, 21.31], [-2.4, 8.42, 21.31], [0.95, 5.87, 21.92], [1.73, 6.52, 24.47], [-1.93, 10.04, 23.13], [4.99, 5.49, 23.11], [2.33, 3.3, 24.41], [-0.33, 11.57, 7.72], [3.05, 9.99, 7.72], [-2.64, 4.92, 7.1], [0.74, 9.46, 7.1], [-0.01, 8.35, 9.22], [-3.39, 6.02, 9.22], [4.19, 8.43, 9.32], [0.81, 13.13, 9.32], [-0.02, 11.95, 11.41], [3.36, 9.6, 11.41], [-2.57, 4.81, 11.34], [0.81, 9.56, 11.34], [0.0, 8.38, 13.44], [-3.38, 5.99, 13.44], [4.22, 8.38, 13.44], [0.84, 13.18, 13.44], [0.0, 11.98, 15.51], [3.38, 9.58, 15.51], [-2.54, 4.79, 15.51], [0.84, 9.58, 15.51], [0.0, 8.38, 17.59], [-3.38, 5.99, 17.59], [4.22, 8.38, 17.59], [0.84, 13.18, 17.59], [0.02, 11.93, 19.66], [3.55, 9.69, 19.64], [-2.46, 4.89, 19.77], [1.0, 9.59, 19.52], [0.14, 8.14, 21.38], [-3.08, 4.91, 22.28], [4.02, 8.75, 22.08], [-5.63, 6.06, 21.44], [-4.05, 7.58, 23.02], [-0.81, 3.85, 24.41], [-1.32, 7.27, 24.48], [0.82, 10.1, 23.06], [2.92, 9.83, 37.74], [4.88, 7.87, 37.75], [1.87, 6.68, 37.49], [-0.82, 3.84, 37.49], [-3.1, 5.26, 37.53], [0.46, 8.9, 37.65], [4.15, 5.26, 37.53], [0.59, 1.61, 37.64], [2.23, 3.5, 36.91], [-1.18, 7.01, 36.91], [-4.18, 7.47, 36.32], [-1.53, 10.23, 36.32], [1.54, 11.46, 35.85], [-0.48, 13.44, 35.86], [3.91, 8.85, 35.06], [0.97, 8.47, 35.04], [3.5, 5.73, 34.99], [0.09, 2.06, 35.03], [-2.43, 4.79, 34.98], [0.53, 5.25, 35.01], [-3.81, 9.89, 34.04], [-1.89, 7.82, 34.04], [-5.09, 6.52, 33.64], [-0.62, 11.19, 33.64], [2.43, 10.45, 32.91], [5.38, 7.25, 32.92], [0.83, 1.66, 32.57], [3.91, 4.95, 32.57], [0.22, 8.86, 32.57], [-2.85, 5.56, 32.57], [2.41, 7.28, 32.23], [-1.35, 3.24, 32.23], [1.67, 4.02, 31.53], [-0.62, 6.49, 31.53], [-3.83, 7.79, 31.15], [-1.88, 9.92, 31.16], [0.53, 12.45, 30.36], [1.01, 9.37, 30.18], [-3.33, 4.74, 30.18], [0.05, 1.15, 30.18], [4.39, 5.77, 30.18], [3.91, 8.85, 30.0], [1.5, 6.32, 29.23], [-0.45, 4.18, 29.23], [-4.03, 10.11, 28.94], [-1.69, 7.59, 28.94], [-4.65, 6.91, 28.14], [-1.04, 10.78, 28.21], [3.61, 5.25, 27.8], [0.55, 1.91, 27.76], [-2.58, 5.24, 27.77], [0.51, 8.56, 27.78], [1.89, 10.99, 27.33], [5.94, 6.68, 27.33], [2.85, 7.73, 26.85], [-1.8, 2.76, 26.87], [1.49, 4.18, 26.61], [-0.47, 6.29, 26.64], [-2.9, 8.85, 25.84], [0.96, 1.2, 25.3], [-3.28, 5.73, 25.32], [0.0, 9.35, 25.38], [4.39, 4.65, 25.45], [0.69, 12.6, 23.91], [2.97, 9.99, 24.4], [4.95, 7.72, 24.45]], "largest_force_eV_per_A": 0.047}, "notes_on_the_results": {"warnings": ["The Fermi level has reached r²SCAN's own conduction band, whose carriers hold it back, so the barriers are less sure. The edges are read just behind the relaxed atoms.", "A negative barrier's size isn't reliable, since the edges were corrected after the charge had settled, and the k-mesh misses the band's extremum. It means that there is little or no barrier, and that the other is about the gap.", "The joined cell has rearranged, moving an atom of Cd in CdS by 4.0 Å and an atom of Zr in Zr₉S₂ by 1.3 Å, and another search could end elsewhere.", "The crystals have begun to react or mix, and the values include that. These atoms have lost at least half of their shortest bonds to their own crystal, and are bonded to the other: 2 Cd of CdS (from S to Zr)."]}, "run_times": ["structure search with the learned potential PET-MAD and D3 (138 atoms): 514 s on 16 vCPUs (AMD EPYC).", "r²SCAN+rVV10 potentials and edges of a bulk crystal in our DFT code (4 atoms): 5 s on 16 vCPUs (Intel Xeon).", "HSE06 band edges of a bulk crystal in our DFT code (4 atoms): 23 s on 16 vCPUs (Intel Xeon).", "r²SCAN+rVV10 relaxation of a slab in our DFT code, 5 runs (66 to 138 atoms): 27 to 663 s each on 16 vCPUs (AMD EPYC, Intel Xeon).", "r²SCAN+rVV10 single point of a slab in our DFT code, 2 runs (138 atoms): 246 to 311 s each on 60 vCPUs (Intel Xeon).", "r²SCAN+rVV10 single point of a slab in our DFT code, 3 runs (66 to 72 atoms): 71 to 119 s each on 16 vCPUs (AMD EPYC, Intel Xeon)."]}